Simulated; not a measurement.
{"material": "I4/mmm Ca₄As₂O(001) on P-43m Cu₃NbS₄(110)", "family": "junctions of semiconductors and insulators", "design": {"substrate": "Cu3NbS4", "film": "Ca4As2O", "fit": 1}, "method": "One abrupt interface between two stoichiometric slabs in vacuum, at 0 K, with the film strained to the substrate. Indices are on the axes of each space group's standard setting. Each crystal was relaxed beforehand in r²SCAN+rVV10 in VASP. The learned potential PET-MAD ranked its faces and endings, and with D3 chose the arrangement, and but for magnetic metals and some other magnets set the film's thinning and inner displacements and each slab's far face, which DFT holds as they are. r²SCAN+rVV10 in our DFT code (PAW, 480 eV, dipole correction) relaxed up to 6 Å on each side of the interface, and the same atoms of each slab alone, for up to three pairs of endings. The values are those of the pair with the highest work of separation less the cost of its two cuts, which is the potential's less what the bare slabs gain in DFT. Band edges are those of the unstrained bulk crystals in HSE06, plus any spin–orbit shift from r²SCAN in VASP, lined up by the atoms' potentials in each slab's middle, and followed to the interface along any field there.", "check_against_measurements": {"summary": "The valence offsets were compared with published measurements on 103 pairs, whatever face was measured, and the conduction offsets on 40, many of them derived from measured gaps. They were 0.91 and 0.93 eV off (root mean square). Half of the valence offsets were within 0.38 eV, but 19 missed by over 1 eV, and the worst by 3.9 eV. Sorted afterwards, those with a face that is said to be made neutral by a partly filled plane, or with a warning of a field, did no better than predicting no change, and those with a gap of over 6 eV were about 1.2 eV off. The work and the dipole are unchecked. About a fifth of the library was added after this comparison: most of its magnets, ordered alloys and semimetals, every crystal of over 24 atoms, and those with Pr, Nd or a noble gas.", "properties": {"valence offset": {"bar": "missed, with a mean error in a change of 0.92 eV, against a bar of 0.35 and 1.76 for predicting no change", "least_change_taken_as_resolved": "0.95 eV"}, "conduction offset": {"bar": "missed, with a mean error in a change of 0.70 eV, against a bar of 0.35 and 1.42 for predicting no change", "least_change_taken_as_resolved": "0.95 eV"}}}, "known_limit": "Our DFT code often warns that a k-mesh, which is shifted off Γ, lacks the crystal's symmetry. For 107 bulk crystals with that warning, the HSE06 gaps were within 0.1 eV of VASP's. Its effect on the slabs is untested.", "warnings": ["Nothing tests how far the two crystals would react in time, or whether this interface could be grown. Other faces, endings or oxygen contents can give very different values."], "caution": "Some of these results are doubtful; see the notes after them.", "substrate": {"formula": "Cu3NbS4", "space_group": "P-43m", "lattice_lengths_A": [5.448, 5.448, 5.448], "face": "(110)", "cells_in_the_ending": 1, "outer_planes_before_relaxing": "CuS, CuNbS₂ at 1.9 Å (the cut goes through a plane of Cu₂S₂, and leaves it partly filled, with CuS)", "on_the_relaxed_bare_face": "each element's outermost atom lies at a depth of 0.0 Å for S, 0.6 Å for Cu and 2.1 Å for Nb", "hse06_gap_eV": 2.58, "r2scan_rvv10_gap_without_spin_orbit_coupling_eV": 1.81, "spin_orbit_coupling_included": true, "bare_ionisation_energy_eV": 5.97, "bare_electron_affinity_eV": 3.39}, "film": {"formula": "Ca4As2O", "space_group": "I4/mmm", "lattice_lengths_A": [4.53, 4.53, 15.358], "face": "(001)", "cells_in_the_ending": 1, "outer_planes_before_relaxing": "Ca, As at 0.5 Å, Ca₂O at 2.6 Å", "on_the_relaxed_bare_face": "each element's outermost atom lies at a depth of 0.0 Å for Ca, 0.4 Å for As and 2.4 Å for O", "note": "The lattice lengths are the unstrained crystal's, and the bare levels the strained film's.", "hse06_gap_eV": 1.86, "r2scan_rvv10_gap_without_spin_orbit_coupling_eV": 1.55, "spin_orbit_coupling_included": true, "bare_ionisation_energy_eV": 4.0, "bare_electron_affinity_eV": 2.14}, "fit": "6 cells of Ca₄As₂O(001) on 3 of Cu₃NbS₄(110), with [010] along [1-11], in 125.9 Å² and 246 atoms; the film is strained by +4.1% and −1.8% in the plane and −0.3% along its normal", "values": {"valence_offset_eV": 1.62, "conduction_offset_eV": 0.9, "work_of_separation_J_per_m2": 0.98, "shortest_distance_across_A": 2.28, "interface_dipole_eV": -0.35, "alignment": "staggered (type II), with the lower conduction edge in Cu₃NbS₄ and the higher valence edge in Ca₄As₂O"}, "standard_errors": {}, "definitions": {"valence_offset_eV": "The film's valence edge less the substrate's.", "conduction_offset_eV": "The film's conduction edge less the substrate's.", "work_of_separation_J_per_m2": "The energy to part the interface into two relaxed slabs, with the film still strained.", "shortest_distance_across_A": "The shortest distance between an atom of the substrate and one of the film.", "interface_dipole_eV": "How far joining raises the film's levels against the substrate's, from where a common vacuum level puts them."}, "search": ["the learned potential PET-MAD, with D3's dispersion, relaxed 32 placings, and has a work of separation of 1.11 J/m² for this one", "Cu₃NbS₄ ends, before relaxing and in one cell of its face, in CuS, CuNbS₂ at 1.9 Å (the cut goes through a plane of Cu₂S₂, and leaves it partly filled, with CuS)", "Ca₄As₂O ends, before relaxing and in one cell of its face, in Ca, As at 0.5 Å, Ca₂O at 2.6 Å"], "other_endings": [], "bonding": "shortest distance across 2.28 Å (As–Cu, the film's atom first); contacts within 1.17 times their covalent radii and 0.7 Å of both atoms' shortest: As–Cu 2.4 per nm² at 2.28–2.36 Å, Ca–S 4.0 per nm² at 2.62–2.99 Å, Ca–Nb 0.8 per nm² at 3.59 Å", "structure": {"cell_A": [[5.448, 7.704, 0.0], [-10.896, 7.704, 0.0], [0.0, 0.0, 56.0]], "symbols": "Cu S Cu Nb S S S Cu Cu S Cu Nb S S S Cu Cu S Cu Nb S S S Cu Cu S Cu Nb S S S Cu Cu S Cu Nb S S S Cu Cu S Cu Nb S S S Cu Cu S Cu Nb S S S Cu Cu S Cu Nb S S S Cu Cu S Cu Nb S S S Cu Cu S Cu Nb S S S Cu Cu S Cu Nb S S S Cu Cu S Cu Nb S S S Cu Cu S Cu Nb S S S Cu Cu S Cu Nb S S S Cu Cu S Cu Nb S S S Cu Ca As Ca Ca O As Ca Ca As Ca Ca O As Ca Ca As Ca Ca O As Ca Ca As Ca Ca O As Ca Ca As Ca Ca O As Ca Ca As Ca Ca O As Ca Ca As Ca Ca O As Ca Ca As Ca Ca O As Ca Ca As Ca Ca O As Ca Ca As Ca Ca O As Ca Ca As Ca Ca O As Ca Ca As Ca Ca O As Ca Ca As Ca Ca O As Ca Ca As Ca Ca O As Ca Ca As Ca Ca O As Ca Ca As Ca Ca O As Ca Ca As Ca Ca O As Ca Ca As Ca Ca O As Ca", "substrate_atoms": 120, "positions_from_the_learned_potential_A": [[-7.93, 5.98, 7.76], [-1.27, 11.9, 7.32], [-5.44, 11.64, 9.25], [-2.71, 11.55, 9.15], [-4.05, 13.51, 9.32], [-4.09, 9.74, 9.21], [-1.41, 11.52, 11.07], [-2.78, 9.63, 11.12], [-2.68, 13.44, 11.17], [-1.39, 7.7, 11.18], [-5.45, 7.7, 13.07], [-2.72, 7.7, 13.07], [-4.06, 9.59, 13.07], [-4.06, 13.52, 13.07], [-1.39, 7.7, 14.95], [-2.72, 13.48, 14.99], [-2.72, 9.63, 14.99], [-1.39, 11.56, 15.03], [-5.45, 11.56, 16.92], [-2.72, 11.56, 16.92], [-4.06, 13.44, 16.92], [-4.06, 9.67, 16.92], [-1.39, 11.56, 18.81], [-2.72, 9.63, 18.85], [-2.72, 13.48, 18.85], [-1.39, 7.7, 18.88], [-5.45, 7.7, 20.77], [-2.72, 7.7, 20.77], [-4.06, 9.59, 20.77], [-4.06, 13.52, 20.77], [-1.38, 7.72, 22.66], [-2.81, 13.51, 22.74], [-2.76, 9.63, 22.72], [-1.51, 11.58, 22.66], [-5.4, 11.49, 24.64], [-2.67, 11.6, 24.66], [-4.07, 13.46, 24.76], [-3.97, 9.66, 24.72], [-1.07, 12.0, 26.22], [-8.11, 5.98, 26.58], [2.97, 5.98, 7.76], [-6.72, 11.9, 7.32], [0.01, 3.94, 9.25], [-8.16, 11.55, 9.15], [1.4, 5.81, 9.32], [1.36, 2.04, 9.21], [-6.86, 11.52, 11.07], [-8.23, 9.63, 11.12], [2.77, 5.74, 11.17], [-6.84, 7.7, 11.18], [0.0, 0.0, 13.07], [-8.17, 7.7, 13.07], [-9.51, 9.59, 13.07], [1.39, 5.82, 13.07], [-6.84, 7.7, 14.95], [2.72, 5.78, 14.99], [-8.17, 9.63, 14.99], [-6.84, 11.56, 15.03], [0.0, 3.85, 16.92], [2.72, 3.85, 16.92], [1.39, 5.74, 16.92], [-9.51, 9.67, 16.92], [-6.84, 11.56, 18.81], [-8.17, 9.63, 18.85], [2.72, 5.78, 18.85], [-6.84, 7.7, 18.88], [0.0, 0.0, 20.77], [-8.17, 7.7, 20.77], [-9.51, 9.59, 20.77], [1.39, 5.82, 20.77], [-6.83, 7.69, 22.66], [2.78, 5.77, 22.67], [-8.06, 9.66, 22.59], [-6.74, 11.57, 22.71], [0.06, 3.75, 24.39], [-8.14, 11.49, 24.53], [1.42, 5.68, 24.61], [-9.46, 9.59, 24.46], [-6.89, 11.39, 26.45], [2.44, 5.42, 26.65], [-2.48, 5.98, 7.76], [-1.27, 4.19, 7.32], [-5.44, 3.94, 9.25], [-2.71, 3.85, 9.15], [-4.05, 5.81, 9.32], [1.36, 9.74, 9.21], [-1.41, 3.81, 11.07], [2.67, 9.63, 11.12], [-2.68, 5.74, 11.17], [4.06, 7.7, 11.18], [0.0, 7.7, 13.07], [2.72, 7.7, 13.07], [1.39, 9.59, 13.07], [-4.06, 5.82, 13.07], [4.06, 7.7, 14.95], [-2.72, 5.78, 14.99], [2.72, 9.63, 14.99], [-1.39, 3.85, 15.03], [0.0, 11.56, 16.92], [-2.72, 3.85, 16.92], [-4.06, 5.74, 16.92], [1.39, 9.67, 16.92], [-1.39, 3.85, 18.81], [2.72, 9.63, 18.85], [-2.72, 5.78, 18.85], [4.06, 7.7, 18.88], [0.0, 7.7, 20.77], [2.72, 7.7, 20.77], [1.39, 9.59, 20.77], [-4.06, 5.82, 20.77], [4.06, 7.71, 22.67], [-2.66, 5.77, 22.65], [2.68, 9.63, 22.71], [-1.43, 3.83, 22.67], [-5.35, 3.9, 24.26], [-2.65, 3.87, 24.64], [-3.97, 5.81, 24.61], [1.4, 9.71, 24.65], [-1.15, 3.6, 26.32], [-4.29, 5.04, 26.74], [-5.28, 14.08, 48.68], [-7.55, 7.0, 48.28], [-9.37, 8.29, 46.19], [-3.47, 12.78, 46.17], [-5.28, 14.07, 46.23], [-7.55, 7.0, 44.09], [-5.28, 14.07, 43.56], [-7.55, 7.0, 41.15], [-5.28, 14.06, 40.62], [-3.46, 12.78, 38.53], [-9.37, 8.29, 38.53], [-7.55, 7.0, 38.53], [-4.37, 7.64, 36.44], [-7.55, 7.0, 35.91], [-5.28, 14.07, 33.5], [-7.55, 7.0, 32.97], [-9.37, 8.28, 30.93], [-3.48, 12.76, 31.0], [-5.32, 14.01, 30.95], [-7.71, 6.94, 28.67], [-3.81, 8.52, 27.38], [-1.65, 11.51, 48.68], [-3.92, 4.43, 48.28], [-5.73, 5.72, 46.19], [0.16, 10.21, 46.17], [-1.65, 11.5, 46.23], [-3.92, 4.43, 44.09], [-1.65, 11.5, 43.56], [-3.92, 4.44, 41.15], [-1.65, 11.5, 40.62], [0.17, 10.21, 38.53], [-5.73, 5.72, 38.53], [-3.92, 4.44, 38.53], [-0.74, 5.08, 36.44], [-3.92, 4.44, 35.91], [-1.65, 11.5, 33.5], [-3.92, 4.43, 32.97], [-5.71, 5.77, 30.9], [0.23, 10.2, 30.91], [-1.6, 11.51, 31.01], [-3.88, 4.36, 28.88], [-0.7, 5.42, 28.3], [1.98, 8.94, 48.68], [-0.29, 1.86, 48.28], [-2.1, 3.15, 46.19], [3.8, 7.64, 46.17], [1.98, 8.93, 46.23], [-0.29, 1.87, 44.09], [1.98, 8.93, 43.56], [-0.29, 1.87, 41.15], [1.99, 8.93, 40.62], [3.8, 7.65, 38.53], [-2.1, 3.15, 38.53], [-0.29, 1.87, 38.53], [-8.01, 10.21, 36.44], [-0.29, 1.87, 35.91], [1.98, 8.93, 33.5], [-0.28, 1.87, 32.97], [-2.06, 3.13, 30.89], [3.78, 7.66, 30.89], [2.0, 8.96, 31.21], [-0.32, 1.65, 28.85], [-8.81, 9.32, 27.25], [-8.0, 10.22, 48.68], [-4.83, 10.85, 48.28], [-6.64, 12.14, 46.19], [-6.19, 8.93, 46.17], [-8.0, 10.21, 46.23], [-4.83, 10.85, 44.09], [-8.0, 10.21, 43.56], [-4.83, 10.86, 41.15], [-8.0, 10.21, 40.62], [-6.19, 8.93, 38.53], [-6.64, 12.14, 38.53], [-4.83, 10.86, 38.53], [-1.65, 11.5, 36.44], [-4.83, 10.86, 35.91], [-8.0, 10.21, 33.5], [-4.82, 10.85, 32.97], [-6.66, 12.08, 30.92], [-6.19, 8.94, 30.6], [-7.99, 10.18, 31.14], [-4.61, 10.92, 28.89], [-1.69, 11.36, 28.67], [-4.37, 7.65, 48.68], [-1.2, 8.28, 48.28], [-3.01, 9.57, 46.19], [-2.56, 6.36, 46.17], [-4.37, 7.64, 46.23], [-1.2, 8.29, 44.09], [-4.37, 7.65, 43.56], [-1.19, 8.29, 41.15], [-4.37, 7.64, 40.62], [-2.56, 6.36, 38.53], [-3.01, 9.57, 38.53], [-1.19, 8.29, 38.53], [1.98, 8.93, 36.44], [-1.19, 8.29, 35.91], [-4.37, 7.65, 33.5], [-1.19, 8.29, 32.97], [-3.04, 9.52, 31.02], [-2.6, 6.4, 30.82], [-4.42, 7.66, 31.18], [-1.23, 8.35, 28.79], [2.32, 9.3, 27.64], [-0.74, 5.09, 48.68], [2.44, 5.71, 48.28], [0.62, 7.0, 46.19], [1.07, 3.79, 46.17], [-0.74, 5.08, 46.23], [2.44, 5.72, 44.09], [-0.74, 5.08, 43.56], [2.44, 5.72, 41.15], [-0.74, 5.08, 40.62], [1.08, 3.79, 38.53], [0.62, 7.0, 38.53], [2.44, 5.72, 38.53], [-5.28, 14.06, 36.44], [2.44, 5.72, 35.91], [-0.74, 5.08, 33.5], [2.44, 5.72, 32.97], [0.63, 7.07, 30.92], [1.12, 3.75, 30.73], [-0.72, 5.11, 30.78], [2.39, 6.01, 28.84], [-5.39, 13.86, 28.34]], "relaxed_positions_A": [[-7.93, 5.98, 7.76], [-1.27, 11.9, 7.32], [-5.44, 11.64, 9.25], [-2.71, 11.55, 9.15], [-4.05, 13.51, 9.32], [-4.09, 9.74, 9.21], [-1.41, 11.52, 11.07], [-2.78, 9.63, 11.12], [-2.68, 13.44, 11.17], [-1.39, 7.7, 11.18], [-5.45, 7.7, 13.07], [-2.72, 7.7, 13.07], [-4.06, 9.59, 13.07], [-4.06, 13.52, 13.07], [-1.39, 7.7, 14.95], [-2.72, 13.48, 14.99], [-2.72, 9.63, 14.99], [-1.39, 11.56, 15.03], [-5.45, 11.56, 16.92], [-2.72, 11.56, 16.92], [-4.06, 13.44, 16.92], [-4.06, 9.67, 16.92], [-1.39, 11.56, 18.81], [-2.72, 9.63, 18.85], [-2.72, 13.48, 18.85], [-1.39, 7.7, 18.88], [-5.45, 7.7, 20.77], [-2.72, 7.7, 20.77], [-4.06, 9.59, 20.77], [-4.06, 13.52, 20.77], [-1.37, 7.71, 22.65], [-2.79, 13.5, 22.73], [-2.75, 9.62, 22.73], [-1.5, 11.58, 22.64], [-5.4, 11.5, 24.61], [-2.68, 11.6, 24.65], [-4.06, 13.47, 24.72], [-3.99, 9.67, 24.69], [-1.09, 12.03, 26.21], [-8.1, 5.99, 26.55], [2.97, 5.98, 7.76], [-6.72, 11.9, 7.32], [0.01, 3.94, 9.25], [-8.16, 11.55, 9.15], [1.4, 5.81, 9.32], [1.36, 2.04, 9.21], [-6.86, 11.52, 11.07], [-8.23, 9.63, 11.12], [2.77, 5.74, 11.17], [-6.84, 7.7, 11.18], [0.0, 0.0, 13.07], [-8.17, 7.7, 13.07], [-9.51, 9.59, 13.07], [1.39, 5.82, 13.07], [-6.84, 7.7, 14.95], [2.72, 5.78, 14.99], [-8.17, 9.63, 14.99], [-6.84, 11.56, 15.03], [0.0, 3.85, 16.92], [2.72, 3.85, 16.92], [1.39, 5.74, 16.92], [-9.51, 9.67, 16.92], [-6.84, 11.56, 18.81], [-8.17, 9.63, 18.85], [2.72, 5.78, 18.85], [-6.84, 7.7, 18.88], [0.0, 0.0, 20.77], [-8.17, 7.7, 20.77], [-9.51, 9.59, 20.77], [1.39, 5.82, 20.77], [-6.82, 7.68, 22.65], [2.76, 5.77, 22.69], [-8.07, 9.64, 22.61], [-6.75, 11.57, 22.68], [0.06, 3.75, 24.42], [-8.13, 11.5, 24.54], [1.42, 5.69, 24.62], [-9.45, 9.6, 24.48], [-6.86, 11.47, 26.43], [2.47, 5.46, 26.63], [-2.48, 5.98, 7.76], [-1.27, 4.19, 7.32], [-5.44, 3.94, 9.25], [-2.71, 3.85, 9.15], [-4.05, 5.81, 9.32], [1.36, 9.74, 9.21], [-1.41, 3.81, 11.07], [2.67, 9.63, 11.12], [-2.68, 5.74, 11.17], [4.06, 7.7, 11.18], [0.0, 7.7, 13.07], [2.72, 7.7, 13.07], [1.39, 9.59, 13.07], [-4.06, 5.82, 13.07], [4.06, 7.7, 14.95], [-2.72, 5.78, 14.99], [2.72, 9.63, 14.99], [-1.39, 3.85, 15.03], [0.0, 11.56, 16.92], [-2.72, 3.85, 16.92], [-4.06, 5.74, 16.92], [1.39, 9.67, 16.92], [-1.39, 3.85, 18.81], [2.72, 9.63, 18.85], [-2.72, 5.78, 18.85], [4.06, 7.7, 18.88], [0.0, 7.7, 20.77], [2.72, 7.7, 20.77], [1.39, 9.59, 20.77], [-4.06, 5.82, 20.77], [4.06, 7.71, 22.66], [-2.65, 5.76, 22.66], [2.68, 9.63, 22.73], [-1.43, 3.83, 22.68], [-5.35, 3.89, 24.28], [-2.65, 3.85, 24.69], [-3.99, 5.79, 24.57], [1.39, 9.69, 24.65], [-1.12, 3.6, 26.34], [-4.24, 5.04, 26.71], [-5.29, 14.09, 48.69], [-7.56, 7.01, 48.29], [-9.38, 8.31, 46.2], [-3.48, 12.8, 46.18], [-5.29, 14.08, 46.24], [-7.56, 7.02, 44.11], [-5.29, 14.09, 43.58], [-7.56, 7.02, 41.17], [-5.29, 14.08, 40.64], [-3.47, 12.8, 38.54], [-9.38, 8.31, 38.54], [-7.56, 7.02, 38.54], [-4.38, 7.66, 36.45], [-7.56, 7.02, 35.92], [-5.29, 14.09, 33.51], [-7.56, 7.02, 32.98], [-9.38, 8.3, 30.95], [-3.5, 12.77, 31.03], [-5.32, 14.03, 30.89], [-7.73, 6.94, 28.68], [-3.77, 8.55, 27.42], [-1.66, 11.53, 48.69], [-3.93, 4.45, 48.29], [-5.74, 5.74, 46.2], [0.15, 10.23, 46.18], [-1.66, 11.52, 46.24], [-3.93, 4.45, 44.11], [-1.66, 11.52, 43.58], [-3.93, 4.45, 41.17], [-1.66, 11.52, 40.64], [0.16, 10.23, 38.54], [-5.74, 5.74, 38.54], [-3.93, 4.46, 38.54], [-0.75, 5.1, 36.45], [-3.93, 4.46, 35.92], [-1.66, 11.52, 33.51], [-3.93, 4.45, 32.98], [-5.73, 5.79, 30.94], [0.21, 10.22, 30.97], [-1.63, 11.53, 31.01], [-3.91, 4.38, 28.87], [-0.71, 5.42, 28.36], [1.97, 8.96, 48.69], [-0.3, 1.88, 48.29], [-2.11, 3.17, 46.2], [3.79, 7.66, 46.18], [1.97, 8.95, 46.24], [-0.3, 1.88, 44.11], [1.97, 8.95, 43.58], [-0.3, 1.89, 41.17], [1.98, 8.95, 40.64], [3.79, 7.66, 38.54], [-2.11, 3.17, 38.54], [-0.3, 1.89, 38.54], [-8.02, 10.23, 36.45], [-0.3, 1.89, 35.92], [1.97, 8.95, 33.51], [-0.29, 1.89, 32.98], [-2.07, 3.15, 30.9], [3.77, 7.68, 30.93], [1.99, 8.98, 31.17], [-0.35, 1.68, 28.84], [-8.77, 9.36, 27.35], [-8.01, 10.24, 48.69], [-4.84, 10.87, 48.29], [-6.65, 12.16, 46.2], [-6.2, 8.95, 46.18], [-8.02, 10.23, 46.24], [-4.84, 10.87, 44.11], [-8.01, 10.23, 43.58], [-4.84, 10.87, 41.17], [-8.01, 10.23, 40.64], [-6.2, 8.95, 38.54], [-6.65, 12.16, 38.54], [-4.84, 10.88, 38.54], [-1.66, 11.52, 36.45], [-4.84, 10.88, 35.92], [-8.01, 10.23, 33.51], [-4.83, 10.87, 32.98], [-6.67, 12.09, 30.93], [-6.19, 8.96, 30.64], [-8.0, 10.2, 31.12], [-4.63, 10.92, 28.87], [-1.69, 11.39, 28.68], [-4.38, 7.67, 48.69], [-1.21, 8.3, 48.29], [-3.02, 9.59, 46.2], [-2.57, 6.38, 46.18], [-4.38, 7.66, 46.24], [-1.21, 8.31, 44.11], [-4.38, 7.67, 43.58], [-1.2, 8.31, 41.17], [-4.38, 7.66, 40.64], [-2.57, 6.38, 38.54], [-3.02, 9.59, 38.54], [-1.2, 8.31, 38.54], [1.97, 8.95, 36.45], [-1.2, 8.31, 35.92], [-4.38, 7.66, 33.51], [-1.2, 8.31, 32.98], [-3.04, 9.54, 31.03], [-2.61, 6.42, 30.84], [-4.42, 7.67, 31.17], [-1.18, 8.38, 28.77], [2.14, 9.12, 27.81], [-0.75, 5.11, 48.69], [2.43, 5.73, 48.29], [0.61, 7.02, 46.2], [1.06, 3.81, 46.18], [-0.75, 5.1, 46.24], [2.43, 5.74, 44.11], [-0.75, 5.1, 43.58], [2.43, 5.74, 41.17], [-0.75, 5.1, 40.64], [1.07, 3.81, 38.54], [0.61, 7.02, 38.54], [2.43, 5.74, 38.54], [-5.29, 14.08, 36.45], [2.43, 5.74, 35.92], [-0.75, 5.1, 33.51], [2.43, 5.74, 32.98], [0.61, 7.09, 30.95], [1.1, 3.77, 30.77], [-0.73, 5.13, 30.75], [2.38, 6.02, 28.84], [-5.38, 13.93, 28.43]], "largest_force_eV_per_A": 0.037}, "notes_on_the_results": {"warnings": ["Cu₃NbS₄'s bare levels, and so the dipole, are those of its partly filled plane, and may be far from a real surface's. So may the line-up, where the crystals hardly bond.", "The joined cell has rearranged, moving an atom of Cu in Cu₃NbS₄ by 1.7 Å and an atom of Ca in Ca₄As₂O by 1.5 Å, and another search could end elsewhere.", "The crystals have begun to react or mix, and the values include that. These atoms have lost at least half of their shortest bonds to their own crystal, and are bonded to the other: 2 Ca of Ca₄As₂O (from O to S).", "Alone, the slab of Cu₃NbS₄ has rearranged, moving an atom of Cu by 3.0 Å. Its bare levels are that slab's, and the work is measured against it."]}, "run_times": ["structure search with the learned potential PET-MAD and D3 (246 atoms): 546 s on 16 vCPUs (AMD EPYC).", "r²SCAN+rVV10 potentials and edges of a bulk crystal in our DFT code, 2 runs (7 to 8 atoms): 5 to 8 s each on 16 vCPUs (AMD EPYC, Intel Xeon).", "HSE06 band edges of a bulk crystal in our DFT code, 2 runs (7 to 8 atoms): 9 to 28 s each on 16 vCPUs (AMD EPYC).", "r²SCAN+rVV10 relaxation of a slab in our DFT code, 3 runs (120 to 246 atoms): 106 to 2,671 s each on 16 vCPUs (AMD EPYC).", "r²SCAN+rVV10 single point of a slab in our DFT code, 3 runs (120 to 246 atoms): 93 to 701 s each on 16 vCPUs (AMD EPYC)."]}